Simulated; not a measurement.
{"formula": "K2LiNbS4", "space_group": "P-1", "property": "Bader charges", "method": {"name": "r²SCAN+rVV10, with Bader's analysis of the density", "program": "our DFT code", "known_error": "In our tests on over 100 crystals, our DFT code's and VASP's mean charges of an element differed by 0.01 e in the median, and by about 0.3 e at most, in perchlorates, where our DFT code's match a calculation with all the electrons."}, "notes": ["Sites are numbered by element in the order of the structure's list, and are given only where an element's atoms differ by 0.05 e or more.", "A Bader charge is not an oxidation state: in a salt it's usually smaller, and in an alloy it also counts how the atoms share the space.", "Our own script averages the atoms' charges, and gives any maximum of the density on a bond between two like atoms of a non-metal or metalloid to those atoms.", "The remaining notes are on the crystal's structure and ground state.", "The gap in r²SCAN+rVV10 is typically 20 to 30% too narrow, by our tests."], "values": {"mean_charges_e": {"K": 0.84, "Li": 0.89, "Nb": 1.92, "S": -1.12}, "charges_of_unlike_sites_e": {"S1": -1.14, "S2": -1.1, "S3": -1.08, "S4": -1.13, "S5": -1.07, "S6": -1.16, "S7": -1.18, "S8": -1.13}, "mean_basin_volumes_Å3": {"K": 22.0, "Li": 3.7, "Nb": 14.3, "S": 36.6}}, "structure": {"cell": {"a": 6.882, "b": 11.035, "c": 11.601, "alpha": 72.39, "beta": 88.27, "gamma": 82.88}, "sites": [["K", "2i", 0.1691, 0.0937, 0.2626], ["K", "2i", 0.2523, 0.6376, 0.7187], ["K", "2i", 0.2505, 0.1579, 0.8611], ["K", "2i", 0.2576, 0.6512, 0.3474], ["Li", "2i", 0.2593, 0.4707, 0.065], ["Li", "2i", 0.334, 0.9903, 0.5898], ["Nb", "2i", 0.2688, 0.2807, 0.4887], ["Nb", "2i", 0.2835, 0.7724, 0.9903], ["S", "2i", 0.02, 0.6709, 0.978], ["S", "2i", 0.041, 0.1428, 0.5425], ["S", "2i", 0.2214, 0.9023, 0.1085], ["S", "2i", 0.2396, 0.3837, 0.2876], ["S", "2i", 0.2464, 0.4145, 0.6039], ["S", "2i", 0.3629, 0.8865, 0.8], ["S", "2i", 0.4379, 0.8479, 0.4699], ["S", "2i", 0.4711, 0.3831, 0.9211]], "relaxed_in": "r²SCAN+rVV10", "starting_structure": "a guess, made by putting other elements into another crystal's structure, and relaxing or resizing it with learned potentials"}, "ground_state": {"method": "r²SCAN+rVV10", "program": "our DFT code", "energy_above_hull_meV_per_atom": 3, "magnetic_order": "none"}, "run_times": {"this_property": ["Our DFT code, r²SCAN+rVV10 single point with Bader charges (32 atoms, 54 k-points): 33 s on 16 vCPUs (Intel Xeon)."]}}